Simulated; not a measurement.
{"film": "amorphous In–Zn oxide (In:Zn = 1:1)", "defect": "an oxygen vacancy", "series": "Oxygen vacancies in amorphous In–Zn oxide (In:Zn = 1:1), from site to site", "method": "Plane-wave PAW DFT in our DFT code, at the one k-point (¼, ¼, ¼) and at the film's own fixed lattice. r²SCAN found the structures, with the middle of a smooth cutoff at 330 eV in the searches and then at 540 eV. HSE06, DD-PBE0 and HISS are single points at those structures, at 510 eV. DD-PBE0 has 1/ε∞ = 0.248 of exact exchange, by the film's calculated ε∞, and HISS is a double range-separated hybrid. An even number of electrons was relaxed without spin, and then tested for a lower magnetic state in r²SCAN, but in the hybrids only at saddles with a narrow gap. \"HSE06, relaxed\" is no single point, but has each structure converged again in HSE06. At each charge DFT relaxed starting structures about the site, and for a full shell that stayed there a learned potential proposed more. The lowest form at the site was taken, which needn't be the lowest in the cell. Where hops were searched, it then settled, step by step, into any lower minimum that it reaches with its electrons kept, either over less than 0.2 eV or, if that minimum is no hop away, by a way no higher than its lowest hop. Values are for the settled form unless they say otherwise. A vacancy lies at that O site of the perfect film which is left over when all O are matched to those by the least movement, so it can move while trapped electrons stay on some of the same metals. An ionised one often settles at another site, and its main level then includes that move. Annealing, which wasn't done, would let an ionised one find lower sites and the glass close up further about it, and so raise its levels. A hop moves an O or H by over 1.5 Å to another site, or changes what an H is bonded to. It keeps any trapped electrons at every minimum and saddle on its way, and in r²SCAN has a barrier back of at least 0.15 eV. Its barrier is r²SCAN's highest saddle over the start, with no zero-point energy or correction for images. Where it has several, those within 0.1 eV of that one were tested too, and some lower ones, as where its prefactor is large. Its rate adds the waiting time over any of them that lengthens the wait by a quarter or more in some method. An untested one may still be the slowest. A rate is along that one way, and counts no time in any minimum but the start. A hop's end may fall further. A single hop may be undone, so these aren't the activation energies of diffusion. Climbing-image nudged elastic bands (NEBs) ran towards the likeliest neighbouring minima. A saddle was sought at each hump, and any that converged was relaxed down both sides, until saddles, or NEBs with no hump, joined the two ends, or a few rounds had run. The lowest hops found are given, with each sort of end in turn. Rates are from harmonic transition-state theory with quantum modes and no thermal expansion, times Skodje and Truhlar's tunnelling factor for a parabolic barrier. A prefactor is one saddle's rate divided by exp(−barrier/kT), so it includes the zero-point energy, which the barrier leaves out. Every method's rate has r²SCAN's prefactor, in which any other mode within 15 cm⁻¹ of zero counts as 15. The modes are the whole cell's, at the lower cutoff. Structures and charges are r²SCAN's. In, Ga and Zn count as bonded to O within 2.65, 2.35 and 2.5 Å, and to H within 2.45, 2.2 and 2.25. A bond to O is broken or made if it passes that by 0.15 Å on both sides. Coordinates are in Å from the O, the vacant site, the H or the middle of two H.", "film's_making": "The film is modelled by 7 cubic, periodic and stoichiometric cells of 162 atoms, with no surface and no hydrogen of their own. A learned potential cooled each from a melt, at 10 K/ps from 1,900 to 700 K, at no pressure. 5 more of this film's cells were dropped for beginning to crystallise. r²SCAN relaxed the cells to zero pressure, though a cube keeps a shear stress of about 1 GPa, and aged them: it put a vacancy (neutral, and +2) or a proton at each O, or a hydride beside each metal atom, relaxed, undid that and relaxed again, and kept any form that was over 0.04 eV lower with no O–O or metal–metal bond. A wider search can still find lower ones. A sputtered or ALD film isn't made so, and its structure may differ.", "known_errors": "At 34 sites r²SCAN's search was repeated with twice the effort and another seed. Of their 50 lowest barriers, 37 stayed within 0.05 eV. The rest moved by a median of 24%, and three several-fold, mostly as the defect began in another form. At the full cutoff and with opposite finite differences, 12 hops' r²SCAN prefactors moved by 0.08 of a decade (root mean square; 20%), but the harmonic approximation itself wasn't tested. Converged again in cells eight times as large, in r²SCAN at the lower cutoff, 61 barriers moved by 0.10 eV (root mean square; 12% of their mean), and most where the defect rearranges the film widely. Nine more had saddles whose filled level lay over r²SCAN's conduction edge or within 0.3 eV of it, and at least four of those ionised. Even with their electrons kept at the defect, the nine fell by 25% on average (17% in HSE06 at those structures), and two by over 75%. At the same structures, 31 r²SCAN barriers differed in VASP by 0.05 eV (root mean square; 6%). Against the RPA at the same structures, 36 barriers of defects with H were on average 12% lower in r²SCAN, and 7 to 8% in HSE06 and DD-PBE0, while HISS's scattered by 12%. For 24 of bare vacancies, the root mean square difference was 5% in HSE06 and DD-PBE0, 10% in r²SCAN and 14% in HISS. ", "lab_check": "We found no measured barrier or rate that is known to be this defect's, so these values are unchecked. Models of films' anneals and transistors' drift that were built on like calculations have missed their tests against measurements.", "cell": {"atoms": "In36 Zn36 O90", "side_Å": 12.81, "film's_density_g/cm³": 6.32}, "site": "cell 7, site 108 (In3), an O that was chosen at random, apart from its cell's others", "charges": [{"charge": "+2", "start": {"vacant_O_site_in_the_perfect_film,_which_isn't_the_chosen_one": {"its_metals_(and_how_many_O_each_has)": "In at 2.14 Å (5 O), In at 2.15 Å (5 O), In at 2.30 Å (5 O), In at 2.39 Å (6 O)", "Bader_charge_e": -1.27, "electron's_potential_energy_over_the_mean_at_O_eV": 0.09}}, "search": "18 relaxations at neighbouring places, 55 NEBs and 60 saddles, after pooling with another search in this cell", "hops": [{"hop": "the vacancy moves", "saddles_on_the_way": 3, "at_the_highest": "a rearrangement on the way", "film's_change": {"furthest_move": "O by 1.72 Å", "move_over_0.5_Å": "7 O, 1 Zn and 1 In", "bonds_broken": "4 In–O and 2 Zn–O", "bonds_made": "5 In–O and 2 Zn–O"}, "saddle": {"its_unstable_mode_moves_most": "O", "moving_O's_metals": "In at 2.09 Å (4 O), In at 2.09 Å (5 O)", "atoms_within_3.5_Å_of_the_moving_O_xyz": "O 0.00 0.00 0.00; In 0.16 -1.66 1.26; In -0.19 0.11 -2.08; In 1.82 1.96 0.40; O 0.25 2.80 -0.54; In -1.36 2.63 0.78; O 0.03 -2.16 -2.38; O 1.95 1.19 2.28; O -2.82 1.24 1.04; In -3.32 -0.41 -0.09; O 2.23 -2.31 1.29; O 1.51 0.70 -3.07; O -0.89 -3.35 0.43"}, "end": {"metals_about_the_emptied_site": "In3"}, "end_over_the_start_eV": {"r²SCAN": 0.12, "HSE06": 0.15, "DD-PBE0": 0.15, "HISS": 0.2, "HSE06, relaxed": 0.15}, "barrier_eV": {"r²SCAN": 0.47, "HSE06": 0.47, "DD-PBE0": 0.47, "HISS": 0.51, "HSE06, relaxed": 0.47}, "barrier's_range_across_methods": {"eV": 0.04, "percent_of_their_mean": 9}, "notes": ["It has no rates, as the start or the saddle has another imaginary mode, or the saddle none."]}, {"hop": "the vacancy moves", "saddles_on_the_way": 3, "film's_change": {"furthest_move": "O by 1.85 Å", "move_over_0.5_Å": "4 O, 1 In and 2 Zn", "bonds_broken": "3 In–O and 5 Zn–O", "bonds_made": "4 In–O and 2 Zn–O"}, "saddle": {"its_unstable_mode_moves_most": "O", "moving_O's_metals": "Zn at 1.95 Å (4 O), In at 2.04 Å (5 O)", "atoms_within_3.5_Å_of_the_moving_O_xyz": "O 0.00 0.00 0.00; Zn -0.11 0.63 -1.84; In 1.40 -0.28 1.47; Zn -0.80 -2.14 -1.31; O -1.12 2.27 -1.25; Zn 2.04 -0.99 -1.73; O -2.62 -0.83 -1.02; O 1.82 1.04 -2.09; O -0.34 -0.80 2.84; O 2.67 -1.28 0.11; In -0.88 2.62 1.19; O -0.09 -3.17 0.76; O -2.68 1.34 1.33; O -0.81 -0.89 -3.08; In -2.95 1.36 -0.76; O 1.11 -2.75 -1.78; Zn 1.70 2.79 -1.15", "imaginary_wavenumber_cm⁻¹": 166}, "end": {"metals_about_the_emptied_site": "InZn3"}, "end_over_the_start_eV": {"r²SCAN": -0.06, "HSE06": 0.03, "DD-PBE0": 0.03, "HISS": 0.11, "HSE06, relaxed": 0.01}, "barrier_eV": {"r²SCAN": 0.62, "HSE06": 0.74, "DD-PBE0": 0.74, "HISS": 0.98, "HSE06, relaxed": 0.77}, "barrier's_range_across_methods": {"eV": 0.36, "percent_of_their_mean": 46}, "zero-point_change_eV": -0.08, "rates": {"100 °C": {"prefactor_THz": 98.0, "log10_of_the_rate_per_second": {"r²SCAN": 5.6, "HSE06": 4.0, "DD-PBE0": 4.0, "HISS": 0.8, "HSE06, relaxed": 3.6}, "range_in_decades": 4.8}, "250 °C": {"prefactor_THz": 71.0, "log10_of_the_rate_per_second": {"r²SCAN": 7.9, "HSE06": 6.7, "DD-PBE0": 6.7, "HISS": 4.4, "HSE06, relaxed": 6.5}, "range_in_decades": 3.4}, "400 °C": {"prefactor_THz": 62.0, "log10_of_the_rate_per_second": {"r²SCAN": 9.1, "HSE06": 8.3, "DD-PBE0": 8.2, "HISS": 6.5, "HSE06, relaxed": 8.0}, "range_in_decades": 2.7}}}, {"hop": "the vacancy moves", "saddles_on_the_way": 2, "at_the_highest": "a rearrangement on the way", "film's_change": {"furthest_move": "O by 1.74 Å", "move_over_0.5_Å": "5 O, 2 Zn and 2 In", "bonds_broken": "3 In–O and 3 Zn–O", "bonds_made": "3 In–O and 2 Zn–O"}, "saddle": {"its_unstable_mode_moves_most": "O", "moving_O's_metals": "In at 2.09 Å (5 O), In at 2.11 Å (4 O), In at 2.45 Å (5 O)", "atoms_within_3.5_Å_of_the_moving_O_xyz": "O 0.00 0.00 0.00; In 1.76 -0.48 -1.03; In -2.03 -0.48 0.32; In -0.38 2.32 -0.69; O -2.38 1.27 -0.92; O -0.07 2.56 1.34; O 2.69 1.20 -0.04; In 1.32 -1.43 2.25; Zn 1.70 2.00 1.71; O 2.62 -1.76 0.63; O 0.92 -1.03 -2.99; O -2.43 -0.63 2.33", "imaginary_wavenumber_cm⁻¹": 108}, "end": {"metals_about_the_emptied_site": "In3Zn"}, "end_over_the_start_eV": {"r²SCAN": 0.55, "HSE06": 0.55, "DD-PBE0": 0.55, "HISS": 0.58, "HSE06, relaxed": 0.57}, "barrier_eV": {"r²SCAN": 0.76, "HSE06": 0.81, "DD-PBE0": 0.81, "HISS": 0.91, "HSE06, relaxed": 0.82}, "barrier's_range_across_methods": {"eV": 0.15, "percent_of_their_mean": 18}, "zero-point_change_eV": -0.01, "rates": {"100 °C": {"prefactor_THz": 2.4, "log10_of_the_rate_per_second": {"r²SCAN": 2.1, "HSE06": 1.5, "DD-PBE0": 1.5, "HISS": 0.1, "HSE06, relaxed": 1.4}, "range_in_decades": 2.0}, "250 °C": {"prefactor_THz": 2.4, "log10_of_the_rate_per_second": {"r²SCAN": 5.1, "HSE06": 4.6, "DD-PBE0": 4.6, "HISS": 3.6, "HSE06, relaxed": 4.5}, "range_in_decades": 1.5}, "400 °C": {"prefactor_THz": 2.4, "log10_of_the_rate_per_second": {"r²SCAN": 6.7, "HSE06": 6.3, "DD-PBE0": 6.3, "HISS": 5.6, "HSE06, relaxed": 6.3}, "range_in_decades": 1.1}}}, {"hop": "the vacancy moves", "saddles_on_the_way": 2, "film's_change": {"furthest_move": "O by 1.79 Å", "move_over_0.5_Å": "5 O, 4 Zn and 3 In", "bonds_broken": "2 In–O and 5 Zn–O", "bonds_made": "5 In–O and 3 Zn–O"}, "saddle": {"its_unstable_mode_moves_most": "O", "moving_O's_metals": "In at 2.09 Å (4 O), In at 2.09 Å (5 O), Zn at 2.47 Å (4 O)", "atoms_within_3.5_Å_of_the_moving_O_xyz": "O 0.00 0.00 0.00; In 0.05 1.20 1.72; In -2.03 -0.39 -0.30; Zn 1.00 -1.31 -1.84; Zn 2.47 1.24 -0.69; O 1.17 -2.64 -0.40; O 1.84 2.04 1.03; In 1.83 -1.81 1.42; O -2.55 -0.63 1.73; O 2.59 -0.34 -1.80; O -1.83 -2.57 -0.67; O -1.31 2.74 1.48; O -2.80 1.74 -0.80; Zn -0.17 2.53 -2.27", "imaginary_wavenumber_cm⁻¹": 64}, "end": {"metals_about_the_emptied_site": "InZn2"}, "end_over_the_start_eV": {"r²SCAN": 0.69, "HSE06": 0.75, "DD-PBE0": 0.74, "HISS": 0.75, "HSE06, relaxed": 0.78}, "barrier_eV": {"r²SCAN": 0.84, "HSE06": 0.89, "DD-PBE0": 0.89, "HISS": 0.93, "HSE06, relaxed": 0.93}, "barrier's_range_across_methods": {"eV": 0.08, "percent_of_their_mean": 9}, "zero-point_change_eV": 0.0, "rates": {"100 °C": {"prefactor_THz": 0.84, "log10_of_the_rate_per_second": {"r²SCAN": 0.5, "HSE06": -0.1, "DD-PBE0": -0.1, "HISS": -0.6, "HSE06, relaxed": -0.6}, "range_in_decades": 1.1}, "250 °C": {"prefactor_THz": 0.88, "log10_of_the_rate_per_second": {"r²SCAN": 3.8, "HSE06": 3.4, "DD-PBE0": 3.4, "HISS": 3.0, "HSE06, relaxed": 3.0}, "range_in_decades": 0.8}, "400 °C": {"prefactor_THz": 0.89, "log10_of_the_rate_per_second": {"r²SCAN": 5.6, "HSE06": 5.3, "DD-PBE0": 5.3, "HISS": 5.0, "HSE06, relaxed": 5.0}, "range_in_decades": 0.6}}}]}], "note_on_the_runs": "A run of rough relaxations has up to four, with the time of all and the steps of the longest.", "run_times": ["rough r²SCAN relaxations of a search, in our DFT code, 6 runs (161 atoms): 178 to 398 s each on 8 vCPUs (AMD EPYC).", "rough r²SCAN bands, with their saddles and descents, in our DFT code, 55 runs (161 atoms): 166 to 2,233 s each on 8 vCPUs (AMD EPYC, Intel Xeon).", "a rough r²SCAN saddle and its descents, in our DFT code (161 atoms): 722 s on 4 vCPUs (AMD EPYC 9755).", "r²SCAN saddle search and single point, in our DFT code, 4 runs (161 atoms): 318 to 534 s each on 8 vCPUs (Intel Xeon).", "single points in HSE06, DD-PBE0, HISS, with the search for lower states, in our DFT code, 7 runs (161 atoms): 36 to 73 s each on one H100.", "HSE06 saddle search and single point, in our DFT code, 4 runs (161 atoms): 27 to 37 s each on one H100.", "r²SCAN relaxation and single point, in our DFT code, 4 runs (161 atoms): 216 to 521 s each on 8 vCPUs (AMD EPYC, Intel Xeon).", "HSE06 relaxation and single point, in our DFT code, 3 runs (161 atoms): 24 to 43 s each on one H100.", "the whole cell's rough r²SCAN force constants, by finite differences, in our DFT code, 5 runs (161 atoms): 168 to 240 s each on one H100.", "single points in HSE06, DD-PBE0, HISS, with the search for lower states, in our DFT code (161 atoms): 36 s on one H200.", "HSE06 relaxation and single point, in our DFT code (161 atoms): 19 s on one H200.", "single points in r²SCAN, HSE06, DD-PBE0, HISS, with the search for lower states, in our DFT code, 2 runs (161 atoms): 38 to 44 s each on one H100."]}